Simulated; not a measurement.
{"formula": "FrLiMgTe2", "space_group": "I-4m2", "property": "orbital make-up of the electronic states", "method": {"name": "r²SCAN+rVV10, with Löwdin's projections of the states", "program": "our DFT code", "known_error": "In our tests on 61 crystals, our DFT code and VASP agreed within 0.05 eV on a centre and 1 point on a share nine times in ten, but another choice of orbitals often changes a share by 10 to 60% of itself, and typically moves a centre by 0.1 eV, or by 0.3 for an early metal's d and 0.7 for a metal's p."}, "notes": ["Our DFT code projects the states on free atoms' orbitals, made orthogonal by Löwdin's method, and our own script averages over energy, so counts and shares are approximate.", "A shell's centre is the mean energy of the middle 80% of its filled states, over all its element's atoms, and its marks are the means around their 10% and 90% points. Its count includes its share of the bonds, so a formally empty shell has one too.", "Energies are from the valence-band top, and states are counted down to −17 eV. A shell may have gaps between its marks, so its centre is a mean and needn't be a level. Weight in a distant band can pull a mark far out, and the centre too.", "The shares of the highest filled and the lowest empty state are means over any states that are degenerate with them. Those within 0.3 eV can differ, since a flatter band nearby can outweigh that state.", "These states are calculated without spin–orbit coupling, which would split Te 5p.", "The remaining notes are on the crystal's structure and ground state.", "Nearly all the compounds of Fr from which the hull is built are copies of like elements' compounds, so a missing competing phase is likelier than usual.", "The gap in r²SCAN+rVV10 is typically 20 to 30% too narrow, by our tests.", "With spin–orbit coupling a gap in r²SCAN+rVV10 is usually too narrow, so it needn't be nearer the real one than the gap without."], "caution": "Some of these results are doubtful; see the notes after them.", "structure": {"cell": {"a": 4.639, "c": 15.756}, "sites": [["Fr", "2a", 0, 0, 0], ["Li", "2c", 0, 0.5, 0.25], ["Mg", "2d", 0, 0.5, 0.75], ["Te", "4e", 0, 0, 0.3508]], "relaxed_in": "r²SCAN+rVV10", "starting_structure": "a guess, made by putting other elements into another crystal's structure, with its cell estimated from like compounds, by learned potentials and a fit to DFT's volumes"}, "values": {"filled_shells": {"Te 5s": {"electrons_per_atom": 1.8, "centre_eV": -9.74, "lower_mark_eV": -10.0, "upper_mark_eV": -8.6}, "Te 5p": {"electrons_per_atom": 5.3, "centre_eV": -1.14, "lower_mark_eV": -2.5, "upper_mark_eV": -0.2}}, "shares_within_0.3_eV_of_the_valence_band_top_percent": {"Te 5p": 97, "the rest": 3}, "shares_within_0.3_eV_of_the_conduction_band_bottom_percent": {"Te 5s": 6, "Te 5p": 3, "the rest": 92}, "shares_of_the_highest_filled_state_percent": {"Te 5p": 98, "the rest": 2}, "shares_of_the_lowest_empty_state_percent": {"Te 5s": 2, "Te 5p": 2, "the rest": 96}}, "ground_state": {"method": "r²SCAN+rVV10", "program": "our DFT code", "energy_above_hull_meV_per_atom": 0, "magnetic_order": "none"}, "notes_on_the_results": {"notes": ["The rest of the states lies in shells that aren't named, such as most elements' outer s, or in no orbital, as between the atoms. At the conduction-band bottom it is so large that the named shells are a poor description. Most metals' empty p shells aren't projected on, so their neighbours' counts and shares take in part of that weight."]}, "run_times": {"this_property": ["Our DFT code, r²SCAN+rVV10 single point with density of states (5 atoms, 6×6×6 k-mesh, 13×13×13 k-mesh for the density of states): 18 s on 16 vCPUs (AMD EPYC)."]}}